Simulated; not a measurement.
{"material": "amorphous Si₇₂La₂₈ oxynitride with 22% N", "family": "silicate, aluminate and oxynitride glasses", "design": {"Al": 0, "Mg": 0, "Sr": 0, "La": 28, "Y": 0, "Sc": 0, "Ta": 0, "Ti": 0, "nitrogen": 22}, "nominal_atomic_percent": {"Si": 26.91, "La": 10.46, "O": 48.85, "N": 13.78}, "method": "One small cell of this glass, which a learned potential quenched from the melt. r²SCAN in the DFT code relaxed the atoms without spin, in a cell whose volume the potential had set, and HSE06 was run on the result. A gap lies between a cell's highest filled and lowest empty levels at Γ, so tail and defect states count. The formation energy is from the elements' crystals and O₂ and N₂ molecules, with no correction. The quench is many orders of magnitude faster than any real melt's, and the glass has no hydrogen or pores, so a deposited film may be denser or lighter. This composition may crystallise, unmix or lose nitrogen when it is really melted.", "check_against_measurements": "None of these values has been checked against measurements.", "atoms_in_the_cell": {"La": 9, "N": 11, "O": 41, "Si": 22}, "shows_crystalline_order": false, "formation_energy_ev_per_atom": -2.723, "r2scan_gap_ev": 3.794, "hse06_gap_ev": 5.087, "relaxation": {"converged": true, "steps": 8, "energy_change_ev": -0.147, "largest_force_left_ev_per_angstrom": 0.035}, "structure_from_the_learned_potential": {"cubic_cell_side_angstrom": 10.554, "positions_angstrom": {"La": [[4.82, 2.193, 0.953], [2.55, 5.499, 6.215], [1.044, 8.723, 0.903], [1.69, 2.772, 2.785], [5.027, 9.457, 5.872], [6.763, 5.853, 6.781], [0.871, 1.015, 6.742], [9.471, 8.509, 5.558], [6.851, 7.72, 3.091]], "N": [[8.259, 4.17, 8.241], [0.155, 5.263, 10.153], [0.05, 7.788, 9.112], [10.455, 4.344, 3.825], [0.898, 6.986, 4.378], [3.594, 9.364, 0.736], [8.14, 9.373, 9.377], [4.107, 6.473, 10.538], [3.921, 1.232, 9.326], [1.828, 9.873, 9.176], [2.224, 4.957, 8.931]], "O": [[3.377, 0.932, 2.402], [2.025, 7.2, 7.935], [0.227, 1.78, 4.486], [6.108, 2.57, 8.141], [5.018, 9.483, 3.293], [2.973, 3.375, 4.763], [6.26, 0.428, 0.363], [6.695, 10.326, 7.155], [4.543, 5.821, 7.796], [10.191, 6.492, 1.964], [6.417, 4.685, 4.869], [8.189, 2.733, 4.607], [1.01, 9.213, 6.653], [5.467, 2.251, 4.833], [3.845, 2.982, 7.058], [8.551, 6.812, 10.46], [0.326, 3.06, 8.647], [6.163, 8.318, 0.416], [8.747, 1.652, 1.932], [6.577, 7.873, 5.388], [8.853, 10.003, 3.858], [8.752, 4.411, 1.357], [8.306, 1.41, 8.759], [1.572, 2.932, 0.474], [8.13, 9.548, 1.516], [2.411, 9.063, 3.152], [2.755, 6.705, 2.367], [7.198, 2.941, 0.015], [4.472, 3.832, 9.553], [3.35, 0.826, 5.716], [0.117, 5.439, 7.451], [5.377, 6.278, 2.358], [8.38, 7.302, 7.682], [0.059, 10.405, 1.83], [9.345, 10.4, 7.053], [8.819, 6.631, 4.163], [4.413, 8.929, 9.01], [3.691, 4.254, 1.776], [3.474, 7.315, 4.998], [10.035, 3.185, 6.352], [6.691, 3.125, 2.57]], "Si": [[9.792, 3.078, 4.714], [4.531, 2.531, 8.485], [0.86, 6.177, 8.794], [6.679, 3.241, 4.261], [9.102, 0.061, 2.377], [8.853, 7.814, 9.14], [3.867, 5.355, 9.213], [8.037, 10.512, 8.027], [4.607, 8.144, 10.474], [7.947, 3.005, 1.48], [3.703, 9.884, 2.435], [1.174, 3.891, 9.835], [9.831, 4.018, 7.74], [4.007, 5.831, 1.676], [10.254, 6.02, 3.629], [7.521, 2.815, 8.913], [3.954, 2.318, 5.517], [1.262, 8.669, 8.162], [7.137, 9.67, 0.195], [2.39, 7.504, 3.793], [3.428, 10.207, 9.601], [9.503, 5.702, 0.684]]}}, "structure_relaxed_by_dft": {"cubic_cell_side_angstrom": 10.554, "positions_angstrom": {"La": [[4.795, 2.228, 0.939], [2.536, 5.495, 6.131], [1.064, 8.727, 0.865], [1.664, 2.761, 2.783], [5.066, 9.477, 5.868], [6.767, 5.843, 6.78], [0.899, 1.016, 6.776], [9.399, 8.52, 5.584], [6.846, 7.682, 3.076]], "N": [[8.289, 4.141, 8.254], [0.19, 5.259, 10.174], [0.038, 7.787, 9.088], [10.463, 4.338, 3.834], [0.909, 6.967, 4.35], [3.61, 9.384, 0.723], [8.105, 9.349, 9.42], [4.092, 6.483, 10.53], [3.91, 1.232, 9.271], [1.853, 9.835, 9.164], [2.231, 4.951, 8.931]], "O": [[3.407, 0.939, 2.4], [2.024, 7.194, 7.931], [0.202, 1.767, 4.482], [6.117, 2.585, 8.149], [5.033, 9.461, 3.284], [2.991, 3.422, 4.734], [6.217, 0.419, 0.346], [6.721, 10.328, 7.182], [4.562, 5.846, 7.795], [10.128, 6.478, 1.974], [6.392, 4.713, 4.851], [8.186, 2.77, 4.634], [1.038, 9.223, 6.633], [5.465, 2.264, 4.811], [3.883, 3.02, 7.028], [8.547, 6.767, 10.436], [0.36, 3.046, 8.658], [6.142, 8.31, 0.461], [8.725, 1.641, 1.942], [6.605, 7.896, 5.393], [8.854, 10.031, 3.881], [8.795, 4.356, 1.346], [8.292, 1.399, 8.811], [1.604, 2.907, 0.473], [8.072, 9.556, 1.568], [2.422, 9.084, 3.143], [2.744, 6.712, 2.345], [7.173, 2.947, 0.027], [4.462, 3.838, 9.539], [3.341, 0.869, 5.702], [0.107, 5.44, 7.457], [5.354, 6.256, 2.367], [8.358, 7.328, 7.675], [0.021, 10.385, 1.814], [9.386, 10.368, 7.159], [8.816, 6.607, 4.224], [4.449, 8.938, 9.007], [3.664, 4.257, 1.75], [3.472, 7.328, 4.971], [10.08, 3.186, 6.36], [6.686, 3.148, 2.569]], "Si": [[9.799, 3.079, 4.729], [4.532, 2.544, 8.46], [0.874, 6.175, 8.79], [6.676, 3.266, 4.261], [9.081, 0.05, 2.394], [8.843, 7.802, 9.143], [3.866, 5.369, 9.194], [8.047, 10.508, 8.079], [4.609, 8.145, 10.465], [7.935, 2.986, 1.481], [3.725, 9.894, 2.436], [1.197, 3.879, 9.855], [9.863, 4.002, 7.759], [3.989, 5.83, 1.667], [10.232, 6.014, 3.635], [7.522, 2.809, 8.929], [3.95, 2.351, 5.489], [1.254, 8.657, 8.137], [7.105, 9.671, 0.235], [2.39, 7.523, 3.768], [3.451, 10.204, 9.58], [9.503, 5.671, 0.673]]}}, "run_times": ["a learned potential's quench at 7 K/ps in LAMMPS, 4 melts to a run, 4 runs (399 to 401 atoms): 3,791 to 4,549 s each on 4 vCPUs (AMD EPYC).", "a learned potential's quench of 6 small cells in LAMMPS (80 atoms): 230 s on 4 vCPUs (AMD EPYC).", "r²SCAN relaxation, 6 runs (78 to 83 atoms): 27 to 73 s each on 16 vCPUs (AMD EPYC, Intel Xeon).", "r²SCAN single point, 6 runs (78 to 83 atoms): 6 to 16 s each on 16 vCPUs (AMD EPYC, Intel Xeon).", "HSE06 single point, 6 runs (78 to 83 atoms): 15 to 44 s each on 16 vCPUs (AMD EPYC, Intel Xeon)."]}